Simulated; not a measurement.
{"reaction": "Mo(CO)5 + Si(OH)(OSiH3)3 → MoH(OSi(OSiH3)3)(CO)5", "site": "Si(OH)(OSiH3)3 stands for a lone silanol. The surface is silica.", "fragment": "Mo(CO)5 is a fragment of the precursor Mo(CO)6, and the cost of making it is left out.", "what": "Oxidative addition. It breaks H–O, and makes Mo–H and Mo–O.", "about": "In area-selective deposition, unwanted growth often starts at a few sites or flaws of the surface that should stay bare. This is one first reaction at such a site, of a precursor, a fragment of one, an inhibitor, a co-reactant or a by-product. The second reactant is a small molecule that stands for one site of a surface, and its other groups only cap the bonds that would go on into the solid. It's free in the gas, so it lacks the solid's stiffness, crowding and neighbouring sites, and a cap that bends round and binds can set a value or a trend. Each molecule is taken as a monomer, though some dimerise, as many of Al's do. The entropies and rates are those of two free molecules, so they don't give a chance of sticking to a surface. The reaction was listed by rule, so the same pair may react faster in another way, and its molecules may never have been made. A complex may be held by a cap, and needn't be the lowest. Formulas show which atoms were joined at the start, and no multiple bonds.", "method": {"program": "PySCF 2.15.1, in Gaussian basis sets with density fitting. Elements beyond Kr have scalar-relativistic core potentials, and lighter ones no relativity.", "search": "The learned potential OrbMol-v2 searched each molecule's shapes, conformers and spins. It sought the path from random guesses with the bonds half made, and by drawing the free molecules together, and followed each saddle down on both sides. Isomers of one complex are taken to interconvert freely.", "structures": "The lowest few forms of each molecule and the lowest path's saddles were relaxed in ωB97X-D3(BJ), in def2-TZVP with def2-SVP on C and H. So were that path's intermediates, and the reactants' complex and the deepest one where the potential binds them by over 34 kJ/mol, in one whole spin. That functional also gave the harmonic vibrations (by finite differences), the dipoles, the Mayer bond orders and the Hirshfeld charges, whose free atoms are spherical, spin-restricted Hartree–Fock ones.", "energies": "Single points on those structures in def2-TZVPD, with no counterpoise correction. ωB97M-V is the main method, and each molecule has the spin that is lowest in it. Open shells are unrestricted, and so is a singlet saddle, pair's complex or molecule with a partly filled d shell, where ωB97X-D3(BJ) finds that lower. Those states were tested for stability only in that functional, from which the others start. The d⁰ molecules of Cr, Ru and Os were tested too, unless a doubt says otherwise, but are taken as open shells only where all four functionals prefer that by 8 kJ/mol or more, since exact exchange favours it. Other singlet molecules are restricted and untested. r²SCAN has no exact exchange, and usually puts barriers too low. Spin–orbit coupling is left out, but for the levels of free O, OH and halogen atoms, which are from separate first-order PBE0 runs in our DFT code.", "thermal_terms": "Ideal gases at 1 bar, of rigid rotors with unscaled harmonic vibrations, each in one conformer. The entropy of modes under about 100 cm⁻¹ is damped by Grimme's formula. All the methods share these terms.", "rates": "Transition-state theory from the free reactants over each saddle, with Eckart's tunnelling. That is in series with their meeting, as hard spheres 5 Å across, and with the products' parting, by detailed balance with such a meeting (or for a single product, with its falling apart at kT/h). They're forward rates, in the limit of high pressure, with any complex in a steady state. An error of 10 kJ/mol changes one eightfold at 300 °C. The shared entropies' error can be tenfold too, and isn't in the spread."}, "known_errors": ["Against measurements on small molecules, ωB97M-V missed three of our five marks. Its reaction enthalpies are off by 7 kJ/mol on average (8%) in 27 cases with no transition metal, which passed, and by 20 (24%) in 14 with one, which missed. Its 16 rates of abstraction are off threefold on average, which passed. Its 12 other rates are off twentyfold, and their changes between like cases by 106%, which missed. The worst are its only two of transition metals: Ti(NMe2)4 with NH3 is ten million times too slow, for no known reason, and Fe(CO)4 with H2, which changes spin, 20,000 times too fast. Its 20 activation energies are off by 7 kJ/mol (42%), which missed. In that order CCSD(T), which lacks that Ti case, is off by 6%, 16%, elevenfold, eightfold and 21%. Four more cases have no calculated rate. Nearly all the rates are of silanes and germanes, and none is of Mo, W, Ru, Rh or Ir, nor of an exchange between centres, a silylation, an addition to an oxo or a transfer of O.", "In 47 random cases with a rate, most of them small, a separate search from other random starts gave one over ten times higher in 1 (2%), by 300,000 times, and over ten times lower in 2.", "DFT refines only the potential's lowest saddle for a stage, unless that fails. ", "No site's model was checked against a measurement on a surface. So a small difference between two sites may be chance."], "molecules": {"Mo(CO)5": {"spin": "singlet", "charges_e": ["Mo +0.27"], "dipole_D": 2.78, "symmetry_number": 4}, "Si(OH)(OSiH3)3": {"spin": "singlet", "reacting_bonds": ["H–O 0.96 Å, order 0.93"], "dipole_D": 0.85, "symmetry_number": 1}, "MoH(OSi(OSiH3)3)(CO)5": {"search": "This form is from a further search, which made its ligands change places. It's 33 kJ/mol under the first search's in ωB97M-V, from which the path was sought.", "spin": "singlet", "reacting_bonds": ["Mo–H 1.71 Å, order 0.69", "Mo–O 2.09 Å, order 0.61"], "charges_e": ["Mo +0.33"], "dipole_D": 1.96, "symmetry_number": 1}}, "the_parted_bond_in_the_product": "H–O 3.66 Å, order 0.00", "reaction_enthalpy_at_298_K_kJ_mol": {"ωB97M-V": -35.4, "PW6B95-D3(BJ)": -11.0, "PBE0-D3(BJ)": -7.0, "r²SCAN-D4": -11.9, "range": "28.4 kJ/mol, 174% of their mean size", "signs": "agree"}, "of_which_zero_point_kJ_mol": -5.2, "reaction_entropy_at_298_K_J_mol_K": -192.2, "ωB97M-V_reaction_free_energy_at_1_bar_kJ_mol": {"100 °C": 37.3, "200 °C": 57.7, "300 °C": 78.1, "400 °C": 98.5}, "paths": [{"whole_spin": "singlet", "tries": 336, "path": "The lowest found. A lower one may exist.", "stages": [{"saddle_between": "the reactants' complex and the product, by descents on the potential, whose saddle is like this one", "imaginary_mode_cm-1": "1196i", "enthalpy_over_the_free_reactants_at_298_K_kJ_mol": {"ωB97M-V": 61.2, "PW6B95-D3(BJ)": 68.5, "PBE0-D3(BJ)": 70.1, "r²SCAN-D4": 59.8, "range": "10.3 kJ/mol, 16% of their mean size", "signs": "agree"}, "of_which_zero_point_kJ_mol": -9.5, "entropy_at_298_K_J_mol_K": -196.9, "parting": ["H–O 1.51 Å, order 0.19"], "forming": ["Mo–H 1.71 Å, order 0.50", "Mo–O 2.20 Å, order 0.41"], "other_bonds_between_the_two": ["C–H 1.67 Å, order 0.21"], "charge_on_the_first_reactants_atoms_e": 0.31, "structure_Å": "Mo 0.00 0.00 0.00; C -2.03 -0.46 0.65; O -3.07 -0.69 1.01; C 1.90 0.39 -0.34; O 3.02 0.62 -0.52; C -0.22 1.88 0.80; O -0.31 2.90 1.31; C 0.23 -1.88 -0.85; O 0.39 -2.91 -1.31; C 0.69 -0.68 1.78; O 1.10 -1.06 2.78; O -0.74 0.58 -1.99; H 0.67 0.63 -1.45; Si -1.59 1.93 -2.17; O -2.76 2.01 -1.03; Si -3.68 3.13 -0.27; H -5.03 3.18 -0.88; H -3.05 4.47 -0.34; H -3.81 2.71 1.15; O -0.67 3.27 -1.98; Si 0.90 3.65 -2.27; H 1.58 3.92 -0.97; H 0.97 4.86 -3.13; H 1.58 2.51 -2.94; O -2.27 1.95 -3.65; Si -2.34 0.81 -4.83; H -3.19 1.35 -5.92; H -2.94 -0.44 -4.31; H -0.98 0.53 -5.36"}], "lowest_complexes_found": [{"what": "the reactants' complex", "enthalpy_over_the_free_reactants_at_298_K_kJ_mol": {"ωB97M-V": -90.2, "PW6B95-D3(BJ)": -96.7, "PBE0-D3(BJ)": -91.9, "r²SCAN-D4": -91.7, "range": "6.5 kJ/mol, 7% of their mean size", "signs": "agree"}, "entropy_at_298_K_J_mol_K": -193.4, "parting": ["H–O 0.96 Å, order 0.91"], "forming": ["Mo–H 2.91 Å, order 0.00", "Mo–O 2.33 Å, order 0.16"], "charge_on_the_first_reactants_atoms_e": -0.11}]}], "rates": {"°C": [100, 200, 300, 400], "log10_rate_constant_cm3_per_molecule_and_s": {"ωB97M-V": [-24.9, -23.3, -22.1, -21.3], "PW6B95-D3(BJ)": [-26.0, -24.1, -22.8, -21.8], "PBE0-D3(BJ)": [-26.2, -24.2, -22.9, -22.0], "r²SCAN-D4": [-24.8, -23.1, -22.0, -21.2], "range": [1.4, 1.1, 0.9, 0.8]}, "ωB97M-V_log10_chance_per_collision": [-15.3, -13.6, -12.5, -11.7], "ωB97M-V_limited_at_300_°C_by": "a saddle", "ωB97M-V_tunnelling_factor_at_the_highest_saddle": [2.8, 1.8, 1.5, 1.3]}, "doubts": ["Some of these results are doubtful; see the notes after them."], "notes_on_the_results": {"doubts": ["The product's values are for its lowest isomer, whose new ligands are 149° apart. The path may end in a higher isomer that has them side by side, and no way between the two was sought."]}, "run_times": ["search over shapes, conformers and spins, with the learned potential OrbMol-v2, 2 runs (11 to 18 atoms): 70 to 72 s each on 4 vCPUs (AMD EPYC).", "ωB97X-D3(BJ) relaxations and vibrations, and single points in four functionals, in PySCF (11 atoms): 1,636 s on 8 vCPUs (AMD EPYC).", "ωB97X-D3(BJ) relaxations and vibrations, and single points in four functionals, in PySCF (18 atoms): 841 s on 16 vCPUs (AMD EPYC).", "search over shapes, conformers and spins, with the learned potential OrbMol-v2 (29 atoms): 325 s on 16 vCPUs (AMD EPYC).", "ωB97X-D3(BJ) relaxations and vibrations, and single points in four functionals, in PySCF, 2 runs (29 atoms): 18,598 to 18,675 s each on 32 vCPUs (AMD EPYC).", "search for a reaction's path, with the learned potential OrbMol-v2, 3 runs (29 atoms): 643 to 1,397 s each on 16 vCPUs (AMD EPYC, Intel Xeon).", "ωB97X-D3(BJ) saddle search and vibrations, and single points in four functionals, in PySCF (29 atoms): 6,701 s on 32 vCPUs (AMD EPYC).", "ωB97X-D3(BJ) relaxation of a complex, its vibrations, and single points in four functionals, in PySCF (29 atoms): 11,853 s on 32 vCPUs (AMD EPYC).", "search for forms with the ligands in other places, with the learned potential OrbMol-v2 (29 atoms): 174 s on 4 vCPUs (AMD EPYC)."]}